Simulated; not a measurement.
{"formula": "V6MnNi", "space_group": "Pm-3", "property": "magnetic ordering temperature, exchange couplings and magnons", "method": {"name": "r²SCAN linear response, with a classical Monte Carlo", "program": "The DFT code and UppASD 6.0.2"}, "notes": ["The spins are turned slightly, with all the electrons free to relax, and the energy is mapped on E = −Σ J e·e over pairs of unit vectors, so a positive J favours parallel spins.", "The Curie–Weiss temperature is much rougher than an ordering temperature, and can have the wrong sign where couplings compete.", "A coupling's neighbours are the number of such pairs that an atom of its first site has, on average.", "The remaining notes are on the crystal's structure and ground state.", "r²SCAN can give a metal moments that are too large, or that the real one lacks, and can choose the wrong order."], "caution": "Some of these results are doubtful; see the notes after them.", "values": {"curie_temperature_K": 152, "mean_field_temperature_K": 242, "curie_weiss_temperature_K": -362, "model_keeps_the_order": true, "magnon_bandwidth_meV": 182, "mean_spins_with_what_they_induce_μB": {"V": 0.35, "Mn": 1.99}, "chief_couplings": [{"pair": "V–V", "distance_Å": 2.32, "neighbours": 1, "spins": "parallel", "J_meV": -5.0}, {"pair": "V–V", "distance_Å": 2.34, "neighbours": 1, "spins": "parallel", "J_meV": -5.3}, {"pair": "V–V", "distance_Å": 2.85, "neighbours": 8, "spins": "parallel", "J_meV": -0.9}, {"pair": "V–V", "distance_Å": 4.36, "neighbours": 8, "spins": "parallel", "J_meV": -0.5}, {"pair": "V–V", "distance_Å": 4.36, "neighbours": 8, "spins": "parallel", "J_meV": 0.0}, {"pair": "V–Mn", "distance_Å": 2.6, "neighbours": 2, "spins": "opposed", "J_meV": -13.9}, {"pair": "V–Mn", "distance_Å": 4.21, "neighbours": 2, "spins": "opposed", "J_meV": -3.5}, {"pair": "Mn–Mn", "distance_Å": 4.66, "neighbours": 6, "spins": "parallel", "J_meV": -4.9}]}, "structure": {"cell": {"a": 4.662}, "sites": [["V", "6f", 0.2491, 0, 0.5], ["Mn", "1a", 0, 0, 0], ["Ni", "1b", 0.5, 0.5, 0.5]], "relaxed_in": "r²SCAN", "starting_structure": "a guess, made by putting other elements into another crystal's structure, and relaxing or resizing it with learned potentials"}, "ground_state": {"method": "r²SCAN", "program": "dft", "energy_above_hull_meV_per_atom": null, "magnetic_order": "ferrimagnetic"}, "notes_on_the_results": {"notes": ["In this calculation it is a metal. The moment on Ni (0.17 μB) counts as induced, and not as a spin. Induced moments are by Hirshfeld's partitioning.", "All of one atom's couplings add up to: V +18.4, Mn +181 meV. In such a sum each counts as positive where it favours this order. The model fades them out between 12 and 24 Å, and each sum is of the faded ones, though the chief couplings are given whole. In the model, parallel spins lie 61 meV per spin above this order, with the structure held.", "In the model this order is stable against every small turn, so no spiral, canting or other order lies lower.", "Pairs with the small moments of V carry 90% of the couplings. Such moments change their size as they turn, which the model leaves out, so the temperatures are rough. Couplings that oppose this order cancel 49% of those that favour it. The Monte Carlo's figure is sensitive to errors in that share. In a ferrimagnet the Curie–Weiss temperature describes only the susceptibility far above the transition, and says little about the transition itself.", "The magnons are from linear spin-wave theory without anisotropy, and the long waves' energy doesn't go as the square of their wavevector, so no stiffness is given for them. The higher magnons would be broadened by the electrons' spin flips.", "The response is on a k-mesh of 864 points, with a smearing of 0.1 eV.", "A metal's distant couplings converge slowly. In our test on 142 metals of up to 16 atoms, by the force theorem, a k-mesh 1.5 times as fine, with the couplings faded out by 36 Å, changed the mean-field temperature by a median 1%. It changed those stiffnesses and magnon speeds that we would give as values by a median 3%, and one in ten by over 14%, and it reversed the order's stability against small turns in 9 of the metals.", "The remaining notes are on the crystal's structure and ground state.", "The energy above the hull isn't given, since it didn't pass our checks."]}, "run_times": {"this_property": ["r²SCAN single point (8 atoms, 128 k-points, spin-polarised, light settings): 7 s on 4 vCPUs (AMD EPYC).", "r²SCAN single point with exchange couplings (8 atoms, 864 k-points, spin-polarised): 23 min on 8 vCPUs (Intel Xeon).", "UppASD, classical Heisenberg Monte Carlo temperature scan with the model's ground state and spin waves (7 spins and 14,177 couplings per cell, supercells of some thousands of spins): 11 min on 4 vCPUs (AMD EPYC).", "Together these used 3.8 vCPU-hours."]}}